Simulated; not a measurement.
{"formula": "LaAgAl4Ge2", "space_group": "R-3m", "property": "Bader charges", "method": {"name": "r²SCAN, with Bader's analysis of the density", "program": "our DFT code", "known_error": "In our tests on over 100 crystals, our DFT code's and VASP's mean charges of an element differed by 0.01 e in the median, and by about 0.3 e at most, in perchlorates, where our DFT code's match a calculation with all the electrons."}, "notes": ["A Bader charge is not an oxidation state: in a salt it's usually smaller, and in an alloy it also counts how the atoms share the space.", "Our own script averages the atoms' charges, and gives any maximum of the density on a bond between two like atoms of a non-metal or metalloid to those atoms.", "Electrons between the atoms, as in an electride, count as an atom's unless the density has a maximum there."], "structure": {"cell": {"a": 4.252, "c": 32.065}, "sites": [["La", "3a", 0, 0, 0], ["Ag", "3b", 0, 0, 0.5], ["Al", "6c", 0, 0, 0.1915], ["Al", "6c", 0, 0, 0.419], ["Ge", "6c", 0, 0, 0.2737]], "relaxed_in": "r²SCAN", "starting_structure": "a guess, made by putting other elements into another crystal's structure, and relaxing or resizing it with learned potentials"}, "values": {"mean_charges_e": {"La": 1.47, "Ag": -3.23, "Al": 1.59, "Ge": -2.31}, "mean_basin_volumes_Å3": {"La": 23.5, "Ag": 34.5, "Al": 10.1, "Ge": 34.6}}, "ground_state": {"method": "r²SCAN", "program": "our DFT code", "energy_above_hull_meV_per_atom": 0, "magnetic_order": "none"}, "run_times": {"this_property": ["Our DFT code, r²SCAN single point with Bader charges (8 atoms, 675 k-points): 21 s on 4 vCPUs (AMD EPYC)."]}}